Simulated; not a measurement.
{"property": "nucleation of a metal on a surface: a small cluster, flat against heaped", "metal": "Au", "atoms": 5, "substrate": "bare TaC(100)", "series": ["Au clusters on bare TaC(100), by the number of atoms", "Clusters of 5 atoms on bare TaC(100), by the metal", "Clusters of 5 Au atoms, by the substrate"], "slab": "The slab was cut from the bulk crystal, with 4 atomic layers. The lowest 2 are held at the bulk's places. Its cell has 104 atoms. ", "method": "Plane-wave PAW DFT, with a dipole correction, a 3×3 k-mesh and 0.15 eV of Gaussian smearing, from which the energies are extrapolated to none. r²SCAN+rVV10 (cutoff 450 eV) chose the structures. RPBE (420 eV) and PBEsol (420 eV) relaxed those again wherever they give a value, with no wider search. All are on r²SCAN+rVV10's lattice. In the DFT code each final energy had a search for lower electronic states with collinear spins, which doesn't try every magnetic order. There is no spin–orbit, zero-point or thermal term, and no vibrations were calculated. The free atom is in each method's lowest state, which needn't be the real atom's.", "search": "The learned potentials PET-MAD-S v1.6.0 and PET-OMat-S v1.0.0 (with D3) and a third one relaxed 470 random, grown and altered starts, and any that split or came within 4.3 Å of its periodic image was dropped. r²SCAN+rVV10 at 450 eV on a 2×2 k-mesh shifted off Γ began to relax 21 of their low structures, and went on with 6, of which 4 had the full settings. A potential also chose some of the relaxations' steps, but every structure here ends on DFT's own forces (at most 0.06 eV/Å, or 0.08 in the other relaxed methods).", "definitions": "A cluster is heaped if an atom sits on top of others, or stands over 1.2 Å above one and clearly further from the slab, so an upright one counts. Any other is called flat, and can be tilted, puckered or even three-dimensional. Either may be a saddle. One under which a bond of the slab has parted counts apart, as reacted. Reactions, alloying and defects weren't searched for. But for their difference, the energies are of the lower of flat and heaped, and a positive binding is a gain.", "known_errors": "This method missed our own marks against measurements. In r²SCAN+rVV10, dimers' binding on metals had a median error of 47% (0.09 eV; always guessing the measured median gives 34%), too strong in 6 of 14, with the right sign in 10 of 11 changes over 0.1 eV. Lone atoms' binding, nearly all on metals, had a median error of 26% (0.53 eV; always guessing the measured median gives 15%), too strong in 21 of 26, with the right sign in 48 of 62 changes over 0.1 eV. Whether the flat cluster of six is the lower gave the observed wetting in 50 of 59 pairs, and wrongly said 'wets' in 9 and 'does not wet' in 0, while guessing that metals alone are wetted gets 50. No nitride, silica or passivated face was among these. A search of twice the effort from another seed, on 25 random pairs of this sort, ended over 0.1 eV lower for 8 of 129 structures and as much higher for 1 (by at most 1.2 eV, or 11% of that one's binding against free atoms). It found 6 forms that the first hadn't, and missed 3. With a denser mesh (and a metal one layer thicker) or a wider sheet, the binding per atom of 12 clusters of four against free atoms moved by at most 0.09 eV (2%). Heaped less flat moved by at most 0.11 eV (10% of its mean size), but for one case whose new search missed the lowest heap, by 2.0 eV.", "doubts": ["Some of these results are doubtful; see the notes after them."], "energies_eV": {"heaped less flat, for the whole cluster (positive if flat is lower)": {"r²SCAN+rVV10": 0.06, "RPBE": 0.6, "PBEsol": -0.45}, "binding per atom, against lone adatoms": {"r²SCAN+rVV10": 0.31, "RPBE": 0.18, "PBEsol": 0.39}, "binding of the last atom, against a lone adatom": {"r²SCAN+rVV10": 0.37, "RPBE": 0.29, "PBEsol": 0.69}, "energy per atom over the bulk metal": {"r²SCAN+rVV10": 0.59, "RPBE": 0.2, "PBEsol": 0.52}, "binding per atom, against free atoms": {"r²SCAN+rVV10": 3.23, "RPBE": 2.26, "PBEsol": 3.21}, "binding against two clusters, of 3 and 2 atoms": {"r²SCAN+rVV10": 0.81, "RPBE": 0.73, "PBEsol": 1.05}}, "agreement_on_the_sign": {"heaped less flat, for the whole cluster (positive if flat is lower)": "the methods disagree", "binding per atom, against lone adatoms": "all 3 methods agree"}, "structures_in_r²SCAN+rVV10": {"surface_cell_ang": [[11.35, 0.0], [0.0, 11.35]], "flat": {"shape": "a line", "raised_atoms": 0, "distances_between_neighbours_ang": [2.61, 2.61, 2.66, 2.66], "each_atom's_nearest_in_the_slab_ang": ["Ta 2.65", "Ta 2.71, C 3.05, C 3.07", "Ta 2.87, Ta 2.89, C 2.94, C 2.95", "Ta 2.71, C 3.06, C 3.08", "Ta 2.65"], "heights_over_the_clean_slab's_highest_atom_but_H_ang": [2.56, 2.51, 2.41, 2.51, 2.56], "largest_move_of_a_slab_atom_but_H_ang": 0.17, "bader_charge_e": -1.64, "atoms'_Hirshfeld_moments_muB": [0.0, 0.0, 0.0, 0.0, 0.0], "moment_of_the_cell_muB": 0.0, "work_function_eV": 4.49, "binding_within_the_cluster_lifted_off_and_frozen_eV": 7.12, "binding_of_that_frozen_cluster_to_the_slab_eV": 9.01, "distance_to_its_periodic_image_ang": 6.0, "atoms_from_its_middle_ang": ["Au -3.02 -4.31 0.05", "Au -1.44 -2.17 0.00", "Au 0.01 -0.01 -0.10", "Au 1.49 2.14 0.00", "Au 2.96 4.35 0.05"], "nearest_slab_atoms_ang": ["Ta 2.66 3.94 -2.55", "Ta -2.60 -3.95 -2.55", "Ta 0.90 1.31 -2.51", "Ta -0.84 -1.32 -2.51", "C -1.31 0.89 -2.57", "C 1.37 -0.89 -2.57", "C -3.05 -1.74 -2.56", "C 3.11 1.73 -2.56", "C -0.39 -3.51 -2.55", "C 0.45 3.50 -2.55", "C -4.80 -4.37 -2.54", "C 4.86 4.36 -2.54", "C 2.21 6.12 -2.54", "C -2.14 -6.13 -2.54"]}, "heaped": {"shape": "three-dimensional", "raised_atoms": 1, "distances_between_neighbours_ang": [2.63, 2.63, 2.63, 2.63, 3.19, 3.19, 3.19, 3.19], "each_atom's_nearest_in_the_slab_ang": ["C 2.29", "C 3.62", "C 2.29", "C 2.29", "C 2.29"], "heights_over_the_clean_slab's_highest_atom_but_H_ang": [2.11, 3.46, 2.11, 2.11, 2.11], "largest_move_of_a_slab_atom_but_H_ang": 0.15, "bader_charge_e": -1.09, "atoms'_Hirshfeld_moments_muB": [0.0, 0.0, 0.0, 0.0, 0.0], "moment_of_the_cell_muB": 0.0, "work_function_eV": 4.45, "binding_within_the_cluster_lifted_off_and_frozen_eV": 7.63, "binding_of_that_frozen_cluster_to_the_slab_eV": 8.44, "distance_to_its_periodic_image_ang": 8.0, "atoms_from_its_middle_ang": ["Au -1.25 -1.87 -0.27", "Au 0.00 0.00 1.08", "Au 1.25 1.87 -0.27", "Au -1.87 1.25 -0.27", "Au 1.87 -1.25 -0.27"], "nearest_slab_atoms_ang": ["C 1.77 2.65 -2.37", "C -2.65 1.77 -2.37", "C -1.77 -2.65 -2.37", "C 2.65 -1.77 -2.37", "Ta 2.22 0.44 -2.51", "Ta 0.44 -2.22 -2.51", "Ta -0.44 2.22 -2.51", "Ta -2.22 -0.44 -2.51", "C 0.00 0.00 -2.53"]}}, "lone_adatom": {"binding_against_the_free_atom_eV": {"r²SCAN+rVV10": 2.91, "RPBE": 2.07, "PBEsol": 2.82}, "in_r²SCAN+rVV10": {"each_atom's_nearest_in_the_slab_ang": ["Ta 2.80, Ta 2.81, C 2.84, C 2.84"], "heights_over_the_clean_slab's_highest_atom_but_H_ang": [2.23], "largest_move_of_a_slab_atom_but_H_ang": 0.11, "bader_charge_e": -0.53, "atoms'_Hirshfeld_moments_muB": [0.0], "moment_of_the_cell_muB": 0.0, "work_function_eV": 3.93}}, "free_atom's_unpaired_electrons": {"r²SCAN+rVV10": 1.0, "RPBE": 1.0, "PBEsol": 1.0}, "bulk_metal_cohesive_energy_eV": {"r²SCAN+rVV10": 3.82, "RPBE": 2.46, "PBEsol": 3.73}, "clean_slab_in_r²SCAN+rVV10": {"work_function_eV": 3.57}, "other_runs": "Those of the lone adatom, the clean slab and the other references are in this pair's record of two atoms, and each smaller cluster's in its own.", "notes_on_the_results": {"doubts": ["With 4 and 5 Au a learned potential gave a lower structure that came too near its periodic image, such as an endless chain, so a larger cell may hold a lower and longer shape."]}, "run_times": ["relaxations with a learned potential, and not DFT, 5 runs (109 atoms): 1 to 10 s each on one shared H100.", "search for a cluster's structures on the learned potential PET-MAD-S v1.6.0 (109 atoms): 378 s on 8 vCPUs (Intel Xeon).", "search for a cluster's structures on the learned potential PET-OMat-S v1.0.0 (109 atoms): 303 s on 8 vCPUs (AMD EPYC).", "r²SCAN+rVV10 points of a first look at a cluster, in the DFT code, 9 runs (109 atoms): 230 to 419 s each on 8 vCPUs (AMD EPYC 9755).", "r²SCAN+rVV10 points of a first look at a cluster (first steps chosen on PET-MAD-S v1.6.0, corrected to them), in the DFT code, 6 runs (109 atoms): 194 to 399 s each on 8 vCPUs (AMD EPYC 9755, Intel Xeon).", "r²SCAN+rVV10 points of a first look at a cluster (first steps chosen on PET-OMat-S v1.0.0, corrected to them), in the DFT code, 6 runs (109 atoms): 310 to 442 s each on 8 vCPUs (AMD EPYC 9755, Intel Xeon).", "r²SCAN+rVV10 points that relax a cluster, with the search for lower states (first steps chosen on PET-OMat-S v1.0.0, corrected to them), in the DFT code (109 atoms): 1,087 s on 32 vCPUs (Intel Xeon).", "r²SCAN+rVV10 points that relax a cluster, with the search for lower states, in the DFT code, 2 runs (109 atoms): 1,154 to 1,355 s each on 32 vCPUs (AMD EPYC 9755).", "r²SCAN+rVV10 points that relax a cluster, with the search for lower states (first steps chosen on PET-MAD-S v1.6.0, corrected to them), in the DFT code (109 atoms): 1,184 s on 32 vCPUs (AMD EPYC 9755).", "RPBE points that relax a cluster, with the search for lower states (first steps chosen on PET-OMat-S v1.0.0, corrected to them), in the DFT code (109 atoms): 681 s on 32 vCPUs (AMD EPYC 9755).", "PBEsol points that relax a cluster, with the search for lower states (first steps chosen on PET-OMat-S v1.0.0, corrected to them), in the DFT code (109 atoms): 484 s on 32 vCPUs (Intel Xeon).", "r²SCAN+rVV10 single points of a cluster lifted off its slab, with the search for lower states, in the DFT code, 2 runs (5 atoms): 179 to 234 s each on 8 vCPUs (AMD EPYC 9755, Intel Xeon).", "RPBE points that relax a cluster, with the search for lower states (first steps chosen on PET-MAD-S v1.6.0, corrected to them), in the DFT code (109 atoms): 498 s on 32 vCPUs (Intel Xeon).", "PBEsol points that relax a cluster, with the search for lower states (first steps chosen on PET-MAD-S v1.6.0, corrected to them), in the DFT code (109 atoms): 742 s on 32 vCPUs (AMD EPYC 9755)."]}